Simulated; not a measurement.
{"formula": "Cs2TeF6", "space_group": "P6_3mc", "property": "Bader charges", "method": {"name": "r²SCAN, with Bader's analysis of the density", "program": "our DFT code", "known_error": "In our tests on over 100 crystals, our DFT code's and VASP's mean charges of an element differed by 0.01 e in the median, and by about 0.3 e at most, in perchlorates, where our DFT code's match a calculation with all the electrons."}, "notes": ["A Bader charge is not an oxidation state: in a salt it's usually smaller, and in an alloy it also counts how the atoms share the space.", "Our own script averages the atoms' charges, and gives any maximum of the density on a bond between two like atoms of a non-metal or metalloid to those atoms.", "The values leave out spin–orbit coupling.", "The remaining notes are on the crystal's structure and ground state.", "The gap of a halide in r²SCAN is typically 25 to 35% too narrow, by our tests.", "With spin–orbit coupling a gap in r²SCAN is usually too narrow, so it needn't be nearer the real one than the gap without."], "structure": {"cell": {"a": 6.884, "c": 9.363}, "sites": [["Cs", "2a", 0, 0, 0], ["Cs", "2b", "1/3", "2/3", 0.2479], ["Te", "2b", "1/3", "2/3", 0.8108], ["F", "6c", 0.1607, 0.8393, 0.7478], ["F", "6c", 0.4573, 0.5427, 0.9507]], "relaxed_in": "r²SCAN", "starting_structure": "a guess, made by putting other elements into another crystal's structure, and relaxing or resizing it with learned potentials"}, "values": {"mean_charges_e": {"Cs": 0.94, "Te": 2.73, "F": -0.77}, "mean_basin_volumes_Å3": {"Cs": 36.1, "Te": 15.8, "F": 16.6}}, "ground_state": {"method": "r²SCAN", "program": "our DFT code", "energy_above_hull_meV_per_atom": 0, "magnetic_order": "none"}, "notes_on_the_results": {"notes": ["The basins leave out 2% of the cell, where the density is under 0.001 electrons per bohr³."]}, "run_times": {"this_property": ["Our DFT code, r²SCAN single point with Bader charges (18 atoms, 144 k-points): 37 s on 4 vCPUs (Intel Xeon)."]}}